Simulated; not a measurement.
{"property": "energy of a planar fault", "host": "GaP", "host_structure": "zinc-blende", "fault": "antiphase boundary on (1 1 0)", "condition": "10×10²⁰ free electrons per cm³", "series": ["The antiphase boundary on (1 1 0) in zinc-blende GaP, by free carriers"], "definition": "The energy is the excess over the perfect crystal, for each unit of the fault's area. The two elements change places across the boundary, so that as built like atoms bond, as many of each. As it relaxed, its two sides moved 0.5 Å sideways from the ideal structure's. The carriers have a uniform background of opposite charge in place of dopants, in the neutral crystal's lattice. The smearing weakens their binding, and a deep level can draw only on the carriers of this short cell.", "method": "r²SCAN, with plane waves and PAW, in a periodic cell of 60 atoms with no vacuum, and two boundaries in its 58 Å. Its structure was searched for in the unstrained neutral crystal. The learned potential PET-MAD relaxed 4 shaken starts, and 4 in cells doubled in the plane. r²SCAN relaxed the ideal structure, the potential's lowest and a shake of the best, with the atoms and the cell's third vector free. No atom was added or removed. The best was then shaken and relaxed again with the free carriers, so a quite different form that this favours would be missed. The plane waves faded out smoothly about a cutoff of 360 eV, with Gaussian smearing of 0.1 eV, and energies are taken to zero width. It was relaxed on 13×10×1 k-points, and its energy is on 26×19×2. The DFT code's search for lower electronic states ran on each final structure, and included magnetic ones. HSE06, PBEsol and LDA repeated it as single points on r²SCAN's structures, at 300, 300 and 300 eV. The structures were scaled by 0.998 for PBEsol and 0.989 for LDA, which brings the pure host to that functional's own volume. HSE06 took the coarser mesh, and its energies add r²SCAN's change from that to the finer one. There is no spin–orbit coupling, and no vibration or temperature. Neighbours are listed out to 2.88 Å, or to 1.22 times the nearest one's distance if that is more.", "known_errors": "Boundaries of this sort haven't been checked against measurements. Cells half as long again moved 14 faults' energies by 1.2 mJ/m² (0.5%) on average, and at most by 9 (2.5%). A search with about three times the starts changed none of 19 boundaries drawn at random. The effect of strain or of carriers hasn't been checked against measurements.", "fault_energy_mJ_per_m2": {"r2SCAN": 546, "HSE06": 554, "PBEsol": 467, "LDA": 469}, "agreement": "The methods agree on the sign. They span 87, or 17% of their mean size.", "at_the_fault_r2SCAN": {"energy_for_each_cell_of_the_plane_meV": 715.8, "area_of_that_cell_ang2": 21.02, "on_the_coarser_mesh_mJ_per_m2": 543, "expansion_along_the_normal_ang": 0.049, "nearest_inequivalent_atoms": [{"element": "Ga", "height_ang": -4.85, "neighbours_ang": "1 P at 2.345, 1 P at 2.358, 2 P at 2.363", "bader_charge_e": 0.9}, {"element": "P", "height_ang": -4.81, "neighbours_ang": "3 Ga at 2.364, 1 Ga at 2.380", "bader_charge_e": -0.94}, {"element": "P", "height_ang": -2.94, "neighbours_ang": "1 Ga at 2.345, 3 Ga at 2.357", "bader_charge_e": -0.94}, {"element": "Ga", "height_ang": -2.87, "neighbours_ang": "2 P at 2.358, 1 P at 2.380, 1 P at 2.399", "bader_charge_e": 0.89}, {"element": "P", "height_ang": -0.97, "neighbours_ang": "1 P at 2.221, 2 Ga at 2.388, 1 Ga at 2.399", "bader_charge_e": -0.65}, {"element": "Ga", "height_ang": -0.92, "neighbours_ang": "1 P at 2.356, 2 P at 2.388, 1 Ga at 2.413", "bader_charge_e": 0.61}]}, "perfect_crystal_r2SCAN": {"space_group": "F-43m (216)", "unstrained_cell_to_which_the_indices_refer": {"a_ang": 5.452, "b_ang": 5.452, "c_ang": 5.452, "alpha": 90.0, "beta": 90.0, "gamma": 90.0}, "bulk_modulus_at_fixed_shape_and_sites_GPa": 88, "unstrained_gap_eV": 1.85, "atoms": [{"element": "Ga", "neighbours_ang": "4 P at 2.361", "bader_charge_e": 0.9}, {"element": "P", "neighbours_ang": "4 Ga at 2.361", "bader_charge_e": -0.94}]}, "structure_r2SCAN": {"space_group": "Pmma (51)", "cell_ang": [[3.855, 0.0, 0.0], [0.0, 5.452, 0.0], [0.0, 0.0, 57.925]], "atoms_ang": ["Ga 1.927 2.985 0.919", "P -0.001 4.349 0.921", "Ga -0.001 0.257 2.855", "P 1.927 1.622 2.845", "Ga 1.927 2.982 4.774", "P -0.001 4.347 4.785", "Ga -0.001 0.253 6.726", "P 1.927 1.618 6.694", "Ga 1.927 2.973 8.624", "P -0.001 4.338 8.658", "Ga -0.001 0.257 10.603", "P 1.927 1.613 10.534", "Ga 1.927 2.829 12.552", "P -0.001 4.238 12.499", "P -0.001 -0.144 14.445", "Ga 1.927 1.266 14.391", "P 1.927 2.482 16.409", "Ga -0.001 3.838 16.340", "P -0.001 -0.244 18.285", "Ga 1.927 1.122 18.320", "P 1.927 2.477 20.249", "Ga -0.001 3.841 20.217", "P -0.001 -0.252 22.159", "Ga 1.927 1.113 22.169", "P 1.927 2.473 24.099", "Ga -0.001 3.838 24.089", "P -0.001 -0.254 26.023", "Ga 1.927 1.110 26.025", "P 1.927 2.472 27.953", "Ga -0.001 3.836 27.953", "P -0.001 -0.254 29.883", "Ga 1.927 1.110 29.882", "P 1.927 2.473 31.807", "Ga -0.001 3.838 31.817", "P -0.001 -0.252 33.747", "Ga 1.927 1.113 33.737", "P 1.927 2.477 35.657", "Ga -0.001 3.841 35.689", "P -0.001 -0.244 37.621", "Ga 1.927 1.122 37.587", "P 1.927 2.482 39.497", "Ga -0.001 3.838 39.566", "P -0.001 -0.144 41.461", "Ga 1.927 1.266 41.515", "Ga 1.927 2.829 43.354", "P -0.001 4.238 43.408", "Ga -0.001 0.257 45.303", "P 1.927 1.613 45.372", "Ga 1.927 2.973 47.282", "P -0.001 4.338 47.248", "Ga -0.001 0.253 49.180", "P 1.927 1.618 49.212", "Ga 1.927 2.982 51.132", "P -0.001 4.347 51.122", "Ga -0.001 0.257 53.051", "P 1.927 1.622 53.061", "Ga 1.927 2.985 54.987", "P -0.001 4.349 54.985", "Ga -0.001 0.258 56.916", "P 1.927 1.623 56.916"]}, "notes_on_the_results": {"doubts": ["In HSE06 the DFT code warned of excitonic_instability. That is a numerical caution on a cell with little or no gap, and not a finding."]}, "run_times": ["r²SCAN relaxation of the perfect crystal, in the DFT code (2 atoms): 7 s on 8 vCPUs (AMD EPYC).", "a search of a boundary's structures on the learned potential PET-MAD (60 atoms): 73 s on 16 vCPUs (AMD EPYC).", "r²SCAN relaxation of a fault, with single points of it and of the perfect crystal, in the DFT code (60 atoms): 436 s on 16 vCPUs (AMD EPYC).", "r²SCAN relaxation of a fault under its strain or carriers, with single points of it and of the perfect crystal, in the DFT code, in which at least one calculation stopped for want of memory (60 atoms): 1,310 s on 16 vCPUs (AMD EPYC).", "HSE06 single points on r²SCAN's structures, in the DFT code (60 atoms): 762 s on 32 vCPUs (AMD EPYC).", "PBEsol search for the perfect crystal's volume, in the DFT code (2 atoms): 5 s on 8 vCPUs (AMD EPYC).", "PBEsol single points on r²SCAN's structures, in the DFT code (60 atoms): 328 s on 32 vCPUs (AMD EPYC).", "LDA search for the perfect crystal's volume, in the DFT code (2 atoms): 5 s on 8 vCPUs (AMD EPYC).", "LDA single points on r²SCAN's structures, in the DFT code (60 atoms): 190 s on 32 vCPUs (AMD EPYC)."]}